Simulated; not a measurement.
{"series": "Core-level shifts of Sb in silicon", "what_changes": "its site, its partner and the charge", "about": "These values are gathered from the members' own records, and the series may have further members that aren't given here. A pair of members is compared in the methods that have both. The methods disagree on it if two put it in opposite orders, each by more than any stated margin, and it's otherwise too close to tell if one is within that margin. Signs are counted likewise. A percentage is null where the mean size is within the margin. Agreement between methods doesn't show that they're right.", "quantities": [{"quantity": "its Sb 3d shift, against the line of Sb_Si(+1) in the same crystal, in eV", "methods_and_checks": ["Each is a ΔSCF shift in VASP, with a whole core hole, on r²SCAN's structure in a cell of 216 sites, and is positive for a higher binding energy. A small v is a vacancy. This method missed its lab check: r²SCAN's shifts of hosts' atoms were a mean 56% off those measured for the same bonds at surfaces, at interfaces and in films, mostly too large at charged defects and too small at neutral ones, and its shifts of guests were 89% off. That of Si–H in silicon had the wrong sign, and no metal's line was checked. With one k-point, atoms that should be alike beside a deep defect in silicon can differ in their places and shifts, and the most shifted of them is the one given. "], "members": [{"member": "Al_Si–Sb_Si(0)", "note": "The Sb has 3 Si at 2.54 to 2.55 Å and 1 Al at 2.61 Å.", "r²SCAN": -0.66, "HSE06": -0.67, "PBEsol": -0.61}, {"member": "As_Si–Sb_Si(0)", "note": "The Sb has 3 Si at 2.56 to 2.57 Å and 1 As at 3.26 Å.", "r²SCAN": -1.14, "HSE06": -1.16, "PBEsol": -1.02}, {"member": "B_Si–Sb_Si(0)", "note": "The Sb has 1 B at 2.31 Å and 3 Si at 2.58 Å.", "r²SCAN": -0.38, "HSE06": -0.38, "PBEsol": -0.34}, {"member": "Bi_Si–Sb_Si(0)", "note": "The Sb has 6 Si at 2.52 to 3.20 Å and 1 Bi at 3.14 Å.", "r²SCAN": -1.07, "HSE06": -1.13, "PBEsol": -0.92}, {"member": "C_Si–Sb_Si(-1)", "note": "The Sb has 3 Si at 2.56 to 2.57 Å and 1 C at 2.94 Å.", "r²SCAN": -1.46, "HSE06": -1.49, "PBEsol": -1.3}, {"member": "Ga_Si–Sb_Si(0)", "note": "The Sb has 3 Si at 2.55 Å and 1 Ga at 2.60 Å.", "r²SCAN": -0.66, "HSE06": -0.67, "PBEsol": -0.61}, {"member": "Ge_Si–Sb_Si(+1)", "note": "The Sb has 3 Si at 2.55 Å and 1 Ge at 2.60 Å.", "r²SCAN": -0.04, "HSE06": -0.04, "PBEsol": -0.04}, {"member": "In_Si–Sb_Si(0)", "note": "The Sb has 3 Si at 2.53 Å and 1 In at 2.74 Å.", "r²SCAN": -0.73, "HSE06": -0.74, "PBEsol": -0.67}, {"member": "N_Si–Sb_Si(0)", "note": "The Sb has 3 Si at 2.54 to 2.55 Å and 1 N at 3.06 Å.", "r²SCAN": -1.2, "HSE06": -1.21, "PBEsol": -1.07}, {"member": "Pt_Si–Sb_Si(+1)", "note": "The Sb has 3 Si at 2.50 to 2.56 Å and 1 Pt at 2.55 Å.", "r²SCAN": -0.55, "HSE06": -0.54, "PBEsol": -0.5}, {"member": "Pt_Si–Sb_Si(-1)", "note": "The Sb has 3 Si at 2.53 to 2.54 Å and 1 Pt at 2.55 Å. In the search for starts, another spin was too close to this closed shell to tell which is lower.", "r²SCAN": -1.27, "HSE06": -1.28, "PBEsol": -1.16}, {"member": "S_Si–Sb_Si(+1)", "note": "The Sb has 3 Si at 2.55 Å and 1 S at 3.23 Å.", "r²SCAN": -0.96, "HSE06": -0.97, "PBEsol": -0.85}, {"member": "Sb_Si–C_i(+1)", "note": "The Sb has 4 Si at 2.57 to 2.69 Å.", "r²SCAN": -0.08, "HSE06": -0.05, "PBEsol": -0.07}, {"member": "Sb_Si–C_i(-1)", "note": "The Sb has 5 Si at 2.56 to 2.88 Å.", "r²SCAN": -0.96, "HSE06": -0.97, "PBEsol": -0.85}, {"member": "Sb_Si–Cl_i(0)", "note": "The Sb has 6 Si at 2.53 to 3.04 Å and 1 Cl at 2.69 Å.", "r²SCAN": -1.13, "HSE06": -1.19, "PBEsol": -1.0}, {"member": "Sb_Si–F_i(0)", "note": "The Sb has 4 Si at 2.56 to 2.71 Å.", "r²SCAN": -0.68, "HSE06": -0.69, "PBEsol": -0.63}, {"member": "Sb_Si–H_i(0)", "note": "The Sb has 4 Si at 2.56 to 2.88 Å.", "r²SCAN": -0.88, "HSE06": -0.9, "PBEsol": -0.81}, {"member": "Sb_Si–N_i(+2)", "note": "The Sb has 4 Si at 2.57 to 2.69 Å.", "r²SCAN": 0.24, "HSE06": 0.29, "PBEsol": 0.22}, {"member": "Sb_Si–N_i(0)", "note": "The Sb has 4 Si at 2.54 to 2.78 Å.", "r²SCAN": -0.95, "HSE06": -0.97, "PBEsol": -0.86}, {"member": "Sb_Si–O_i(+1)", "note": "The Sb has 4 Si at 2.54 to 2.56 Å and 1 O at 3.26 Å.", "r²SCAN": -0.11, "HSE06": -0.1, "PBEsol": -0.1}, {"member": "Sb_Si–Se_Si(+1)", "note": "The Sb has 3 Si at 2.55 Å.", "r²SCAN": -0.96, "HSE06": -0.97, "PBEsol": -0.84}, {"member": "Sb_Si–Sn_Si(+1)", "note": "The Sb has 3 Si at 2.54 Å and 1 Sn at 2.74 Å.", "r²SCAN": -0.15, "HSE06": -0.15, "PBEsol": -0.13}, {"member": "Sb_Si–Te_Si(+1)", "note": "The Sb has 3 Si at 2.55 Å and 1 Te at 3.27 Å.", "r²SCAN": -0.9, "HSE06": -0.93, "PBEsol": -0.8}, {"member": "Sb_Si–Zn_Si(-1)", "note": "The Sb has 3 Si at 2.54 to 2.55 Å and 1 Zn at 2.57 Å.", "r²SCAN": -1.17, "HSE06": -1.18, "PBEsol": -1.07}, {"member": "Sb_Si–v_Si(-1)", "note": "The Sb has 6 Si at 2.82 to 2.83 Å. In the search for starts, another spin was too close to this closed shell to tell which is lower. With the hole the lowest empty level lies only 0.17 eV in r²SCAN and 0.07 eV in PBEsol above the highest filled one, at this k-point, and the far atoms feel only part of the charge that they do of a hole in the perfect crystal (74% in r²SCAN and 58% in PBEsol). So some charge may have fallen towards that hole, or another final state may lie close by, and this shift is less sure.", "r²SCAN": -0.89, "HSE06": -0.77, "PBEsol": -0.86}], "agreement": {"margin": 0.1, "all methods": {"on_each_member's_sign": {"agree": 22, "disagree": 0, "too_close_to_tell": 3}, "on_each_pair's_order": {"agree": 245, "disagree": 0, "too_close_to_tell": 55}}, "HSE06 against r²SCAN": {"on_each_member's_sign": {"agree": 22, "disagree": 0, "too_close_to_tell": 3}, "on_each_pair's_order": {"agree": 251, "disagree": 0, "too_close_to_tell": 49}, "mean_difference": -0.0048, "mean_absolute_difference_as_percent_of_the_mean_size": 2.9, "mean_absolute_difference_in_changes_between_members_as_percent_of_their_mean_size": 6.5}, "PBEsol against r²SCAN": {"on_each_member's_sign": {"agree": 22, "disagree": 0, "too_close_to_tell": 3}, "on_each_pair's_order": {"agree": 251, "disagree": 0, "too_close_to_tell": 49}, "mean_difference": 0.074, "mean_absolute_difference_as_percent_of_the_mean_size": 9.8, "mean_absolute_difference_in_changes_between_members_as_percent_of_their_mean_size": 11.7}}}]}